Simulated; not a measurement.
{"material": "Fd-3m Lu₂Ti₂O₇(100) on P4₂/nmc HfO₂(001)", "family": "junctions of semiconductors and insulators", "design": {"substrate": "HfO2 P4_2/nmc", "film": "Lu2Ti2O7", "fit": 1}, "method": "One abrupt interface between two stoichiometric slabs in vacuum, at 0 K, with the film strained to the substrate. Indices are on the axes of each space group's standard setting. Each crystal was relaxed beforehand in r²SCAN+rVV10 in VASP. The learned potential PET-MAD ranked its faces and endings, and with D3 chose the arrangement, and but for magnetic metals and some other magnets set the film's thinning and inner displacements and each slab's far face, which DFT holds as they are. r²SCAN+rVV10 in our DFT code (PAW, 480 eV, dipole correction) relaxed up to 6 Å on each side of the interface, and the same atoms of each slab alone, for up to three pairs of endings. The values are those of the pair with the highest work of separation less the cost of its two cuts, which is the potential's less what the bare slabs gain in DFT. Band edges are those of the unstrained bulk crystals in HSE06, plus any spin–orbit shift from r²SCAN in VASP, lined up by the atoms' potentials in each slab's middle, and followed to the interface along any field there.", "check_against_measurements": {"summary": "The valence offsets were compared with published measurements on 103 pairs, whatever face was measured, and the conduction offsets on 40, many of them derived from measured gaps. They were 0.91 and 0.93 eV off (root mean square). Half of the valence offsets were within 0.38 eV, but 19 missed by over 1 eV, and the worst by 3.9 eV. Sorted afterwards, those with a face that is said to be made neutral by a partly filled plane, or with a warning of a field, did no better than predicting no change, and those with a gap of over 6 eV were about 1.2 eV off. The work and the dipole are unchecked. About a fifth of the library was added after this comparison: most of its magnets, ordered alloys and semimetals, every crystal of over 24 atoms, and those with Pr, Nd or a noble gas.", "properties": {"valence offset": {"bar": "missed, with a mean error in a change of 0.92 eV, against a bar of 0.35 and 1.76 for predicting no change", "least_change_taken_as_resolved": "0.95 eV"}, "conduction offset": {"bar": "missed, with a mean error in a change of 0.70 eV, against a bar of 0.35 and 1.42 for predicting no change", "least_change_taken_as_resolved": "0.95 eV"}}}, "known_limit": "Where our DFT code holds a lanthanide's 4f shell in the core, it uses pslibrary's PAW files with an added f projector. That projector was set by agreement with VASP, so a repeat in VASP isn't wholly independent.", "warnings": ["The 4f electrons of Lu are held in the core, as for a trivalent atom, by pslibrary's PAW files with an added f projector that was set by agreement with VASP.", "Nothing tests how far the two crystals would react in time, or whether this interface could be grown. Other faces, endings or oxygen contents can give very different values."], "caution": "Some of these results are doubtful; see the notes after them.", "substrate": {"formula": "HfO2", "space_group": "P4_2/nmc", "lattice_lengths_A": [3.564, 3.564, 5.152], "face": "(001)", "cells_in_the_ending": 1, "outer_planes_before_relaxing": "O, Hf at 1.0 Å, O at 2.1 Å, O at 2.6 Å", "on_the_relaxed_bare_face": "each element's outermost atom lies at a depth of 0.0 Å for O and 0.9 Å for Hf", "hse06_gap_eV": 6.3, "r2scan_rvv10_gap_without_spin_orbit_coupling_eV": 5.16, "spin_orbit_coupling_included": true, "bare_ionisation_energy_eV": 9.05, "bare_electron_affinity_eV": 2.75}, "film": {"formula": "Lu2Ti2O7", "space_group": "Fd-3m", "lattice_lengths_A": [9.937, 9.937, 9.937], "face": "(100)", "cells_in_the_ending": 1, "outer_planes_before_relaxing": "O₂, LuTi at 1.2 Å, O at 2.1 Å, O₃ at 2.5 Å (the cut goes through a plane of O₅, and leaves it partly filled, with O₂)", "on_the_relaxed_bare_face": "each element's outermost atom lies at a depth of 0.0 Å for O, 0.9 Å for Ti and 0.9 Å for Lu", "note": "The lattice lengths are the unstrained crystal's, and the bare levels the strained film's.", "hse06_gap_eV": 4.27, "r2scan_rvv10_gap_without_spin_orbit_coupling_eV": 3.05, "spin_orbit_coupling_included": true, "bare_ionisation_energy_eV": 8.96, "bare_electron_affinity_eV": 4.69}, "fit": "1 cell of Lu₂Ti₂O₇(100) on 4 of HfO₂(001), with [01-1] along [100], in 50.8 Å² and 172 atoms; the film is strained by +1.5% and +1.5% in the plane and −0.8% along its normal", "values": {"valence_offset_eV": -0.42, "conduction_offset_eV": -2.46, "work_of_separation_J_per_m2": 2.16, "shortest_distance_across_A": 2.0, "interface_dipole_eV": -0.52, "alignment": "staggered (type II), with the lower conduction edge in Lu₂Ti₂O₇ and the higher valence edge in HfO₂"}, "standard_errors": {}, "definitions": {"valence_offset_eV": "The film's valence edge less the substrate's.", "conduction_offset_eV": "The film's conduction edge less the substrate's.", "work_of_separation_J_per_m2": "The energy to part the interface into two relaxed slabs, with the film still strained.", "shortest_distance_across_A": "The shortest distance between an atom of the substrate and one of the film.", "interface_dipole_eV": "How far joining raises the film's levels against the substrate's, from where a common vacuum level puts them."}, "search": ["the learned potential PET-MAD, with D3's dispersion, relaxed 32 placings of 2 pairs of endings, and has a work of separation of 2.15 J/m² for this one", "HfO₂ ends, before relaxing and in one cell of its face, in O, Hf at 1.0 Å, O at 2.1 Å, O at 2.6 Å", "Lu₂Ti₂O₇ ends, before relaxing and in one cell of its face, in O₂, LuTi at 1.2 Å, O at 2.1 Å, O₃ at 2.5 Å (the cut goes through a plane of O₅, and leaves it partly filled, with O₂)"], "other_endings": ["in the same DFT with Lu₂Ti₂O₇ ending in O, LuTi at 1.2 Å, O at 2.1 Å, O₄ at 2.5 Å (the cut goes through a plane of O₅, and leaves it partly filled, with O), which ranks 0.31 J/m² behind: valence offset +1.54 eV, conduction offset −0.49 eV, dipole −0.29 eV and work of separation 1.67 J/m², with a bare ionisation energy of 7.22 eV for Lu₂Ti₂O₇ and Ti–O nearest across (its joined cell's furthest atom, of O, moved 0.74 Å)"], "bonding": "shortest distance across 2.00 Å (Ti–O, the film's atom first); contacts within 1.17 times their covalent radii and 0.7 Å of both atoms' shortest: Ti–O 2.0 per nm² at 2.00 Å, O–Hf 7.9 per nm² at 2.16–2.26 Å, Lu–O 3.9 per nm² at 2.22–2.36 Å", "structure": {"cell_A": [[7.128, 0.0, 0.0], [0.0, 7.128, 0.0], [0.0, 0.0, 53.76]], "symbols": "O Hf O O Hf O O Hf O O Hf O O Hf O O Hf O O Hf O O Hf O O Hf O O Hf O O Hf O O Hf O O Hf O O Hf O O Hf O O Hf O O Hf O O Hf O O Hf O O Hf O O Hf O O Hf O O Hf O O Hf O O Hf O O Hf O O Hf O O Hf O O O Lu Ti O O O O O Lu Lu Ti Ti O O O O O O O Lu Lu Ti Ti O O O O O O O Lu Lu Ti Ti O O O O O O O Lu Lu Ti Ti O O O O O O O Lu Lu Ti Ti O O O O O O O Lu Lu Ti Ti O O O O O O O Lu Lu Ti Ti O O O O O Lu Ti O O", "substrate_atoms": 84, "positions_from_the_learned_potential_A": [[1.76, 0.01, 7.0], [1.76, 1.79, 7.95], [7.11, 1.79, 8.88], [1.76, 0.01, 9.61], [7.1, 0.0, 10.59], [7.12, 1.78, 11.59], [1.78, 0.0, 12.18], [1.78, 1.78, 13.2], [0.0, 1.78, 14.24], [1.78, 0.0, 14.73], [0.0, 0.0, 15.77], [0.0, 1.78, 16.81], [1.78, 0.0, 17.31], [1.78, 1.78, 18.35], [0.0, 1.78, 19.37], [1.78, 0.0, 20.0], [7.13, 7.13, 21.01], [0.0, 1.79, 21.96], [1.8, 0.0, 22.72], [1.74, 1.86, 23.58], [0.01, 1.59, 24.56], [1.76, 3.57, 7.0], [1.76, 5.35, 7.95], [7.11, 5.36, 8.88], [1.76, 3.57, 9.61], [7.1, 3.56, 10.59], [7.12, 5.35, 11.59], [1.78, 3.56, 12.18], [1.78, 5.35, 13.2], [0.0, 5.35, 14.24], [1.78, 3.56, 14.73], [0.0, 3.56, 15.77], [0.0, 5.35, 16.81], [1.78, 3.56, 17.31], [1.78, 5.35, 18.35], [0.0, 5.35, 19.37], [1.79, 3.56, 19.86], [0.0, 3.56, 20.9], [0.0, 5.33, 21.95], [1.78, 3.54, 22.41], [1.8, 5.24, 23.53], [0.0, 5.47, 24.56], [5.32, 0.01, 7.0], [5.32, 1.79, 7.95], [3.54, 1.79, 8.88], [5.33, 0.01, 9.61], [3.54, 0.0, 10.59], [3.56, 1.78, 11.59], [5.35, 0.0, 12.18], [5.35, 1.78, 13.2], [3.56, 1.78, 14.24], [5.35, 0.0, 14.73], [3.56, 0.0, 15.77], [3.56, 1.78, 16.81], [5.35, 0.0, 17.31], [5.35, 1.78, 18.35], [3.56, 1.76, 19.37], [5.35, 0.0, 20.0], [3.56, 7.13, 21.01], [3.56, 1.78, 21.95], [5.33, 0.0, 22.72], [5.4, 1.86, 23.58], [3.57, 1.77, 24.58], [5.32, 3.57, 7.0], [5.32, 5.35, 7.95], [3.54, 5.36, 8.88], [5.33, 3.57, 9.61], [3.54, 3.56, 10.59], [3.56, 5.35, 11.59], [5.35, 3.56, 12.18], [5.35, 5.35, 13.2], [3.56, 5.35, 14.24], [5.35, 3.56, 14.73], [3.56, 3.56, 15.77], [3.56, 5.35, 16.81], [5.35, 3.56, 17.31], [5.35, 5.35, 18.35], [3.56, 5.37, 19.36], [5.34, 3.56, 19.86], [3.57, 3.53, 20.91], [3.56, 5.32, 21.95], [5.34, 3.54, 22.41], [5.33, 5.24, 23.53], [3.57, 5.32, 24.54], [5.53, 0.45, 46.75], [1.61, 0.44, 46.76], [3.57, 0.0, 45.84], [0.01, 0.49, 45.89], [0.01, 1.97, 44.71], [3.57, 1.54, 44.47], [1.29, 6.67, 44.5], [5.87, 6.66, 44.5], [3.57, 5.38, 44.13], [5.38, 1.65, 43.37], [1.77, 1.65, 43.37], [1.84, 5.51, 43.27], [5.31, 5.51, 43.27], [0.01, 5.25, 42.47], [0.01, 1.7, 42.03], [2.09, 3.73, 42.35], [5.05, 6.84, 42.08], [5.05, 3.73, 42.34], [2.1, 6.84, 42.07], [3.57, 1.72, 41.54], [0.02, 3.54, 40.96], [0.01, 7.12, 40.83], [3.58, 7.06, 40.75], [3.57, 3.45, 40.99], [3.57, 5.31, 40.05], [0.01, 5.31, 39.65], [5.04, 3.23, 39.64], [2.12, 0.26, 39.63], [2.08, 3.21, 39.66], [5.06, 0.28, 39.66], [0.01, 1.74, 39.24], [1.79, 5.31, 38.42], [5.36, 5.31, 38.42], [5.36, 1.74, 38.42], [1.79, 1.75, 38.41], [3.58, 1.74, 37.59], [3.57, 5.31, 37.18], [5.68, 0.26, 37.2], [1.48, 3.23, 37.2], [1.49, 0.29, 37.17], [5.65, 3.21, 37.17], [0.01, 5.31, 36.78], [3.57, 7.09, 35.95], [3.58, 3.53, 35.95], [0.01, 3.53, 35.95], [0.01, 7.09, 35.95], [0.01, 1.74, 35.12], [3.57, 1.75, 34.72], [1.48, 6.79, 34.7], [5.68, 3.82, 34.7], [5.64, 6.77, 34.73], [1.5, 3.85, 34.73], [3.58, 5.31, 34.31], [5.35, 1.74, 33.49], [1.79, 1.74, 33.48], [1.8, 5.31, 33.48], [5.36, 5.31, 33.48], [0.01, 5.31, 32.66], [0.01, 1.75, 32.25], [2.11, 3.82, 32.27], [5.04, 6.8, 32.26], [5.06, 3.85, 32.24], [2.08, 6.77, 32.24], [3.57, 1.74, 31.85], [0.01, 3.59, 31.12], [0.08, 7.11, 30.93], [3.61, 7.01, 30.91], [3.57, 3.49, 31.15], [3.57, 5.27, 30.36], [0.01, 5.27, 29.88], [5.08, 3.25, 29.83], [2.08, 0.17, 29.57], [2.07, 3.25, 29.84], [5.04, 0.17, 29.57], [0.01, 1.64, 29.33], [1.79, 5.19, 28.55], [5.36, 5.18, 28.56], [5.32, 1.93, 28.62], [1.83, 1.93, 28.61], [3.57, 1.77, 27.86], [3.57, 5.07, 27.48], [1.35, 3.14, 27.34], [5.8, 3.14, 27.34], [0.01, 5.41, 27.2], [3.57, 3.46, 26.06], [0.01, 4.01, 25.98], [5.51, 3.64, 24.97], [1.63, 3.64, 24.97]], "relaxed_positions_A": [[1.76, 0.01, 7.0], [1.76, 1.79, 7.95], [7.11, 1.79, 8.88], [1.76, 0.01, 9.61], [7.1, 0.0, 10.59], [7.12, 1.78, 11.59], [1.78, 0.0, 12.18], [1.78, 1.78, 13.2], [0.0, 1.78, 14.24], [1.78, 0.0, 14.73], [0.0, 0.0, 15.77], [0.0, 1.78, 16.81], [1.78, 0.0, 17.31], [1.78, 1.78, 18.35], [0.0, 1.77, 19.38], [1.78, 0.01, 20.0], [7.13, 7.13, 21.0], [0.0, 1.8, 21.97], [1.8, 0.01, 22.72], [1.74, 1.87, 23.57], [0.0, 1.63, 24.58], [1.76, 3.57, 7.0], [1.76, 5.35, 7.95], [7.11, 5.36, 8.88], [1.76, 3.57, 9.61], [7.1, 3.56, 10.59], [7.12, 5.35, 11.59], [1.78, 3.56, 12.18], [1.78, 5.35, 13.2], [0.0, 5.35, 14.24], [1.78, 3.56, 14.73], [0.0, 3.56, 15.77], [0.0, 5.35, 16.81], [1.78, 3.56, 17.31], [1.78, 5.35, 18.35], [0.0, 5.36, 19.38], [1.78, 3.57, 19.86], [0.0, 3.57, 20.89], [0.0, 5.33, 21.96], [1.78, 3.55, 22.4], [1.81, 5.25, 23.51], [0.0, 5.46, 24.55], [5.32, 0.01, 7.0], [5.32, 1.79, 7.95], [3.54, 1.79, 8.88], [5.33, 0.01, 9.61], [3.54, 0.0, 10.59], [3.56, 1.78, 11.59], [5.35, 0.0, 12.18], [5.35, 1.78, 13.2], [3.56, 1.78, 14.24], [5.35, 0.0, 14.73], [3.56, 0.0, 15.77], [3.56, 1.78, 16.81], [5.35, 0.0, 17.31], [5.35, 1.78, 18.35], [3.56, 1.77, 19.38], [5.35, 0.01, 20.0], [3.56, 7.14, 21.0], [3.56, 1.8, 21.95], [5.33, 0.01, 22.72], [5.4, 1.87, 23.57], [3.57, 1.79, 24.58], [5.32, 3.57, 7.0], [5.32, 5.35, 7.95], [3.54, 5.36, 8.88], [5.33, 3.57, 9.61], [3.54, 3.56, 10.59], [3.56, 5.35, 11.59], [5.35, 3.56, 12.18], [5.35, 5.35, 13.2], [3.56, 5.35, 14.24], [5.35, 3.56, 14.73], [3.56, 3.56, 15.77], [3.56, 5.35, 16.81], [5.35, 3.56, 17.31], [5.35, 5.35, 18.35], [3.56, 5.37, 19.37], [5.35, 3.57, 19.86], [3.56, 3.54, 20.9], [3.57, 5.33, 21.96], [5.35, 3.55, 22.4], [5.32, 5.25, 23.51], [3.57, 5.31, 24.55], [5.52, 0.42, 46.68], [1.61, 0.42, 46.69], [3.56, -0.02, 45.77], [0.0, 0.47, 45.82], [-0.0, 1.95, 44.64], [3.56, 1.52, 44.41], [1.28, 6.65, 44.43], [5.86, 6.64, 44.44], [3.57, 5.36, 44.06], [5.37, 1.63, 43.31], [1.76, 1.63, 43.31], [1.83, 5.49, 43.2], [5.3, 5.49, 43.21], [0.01, 5.23, 42.41], [0.0, 1.68, 41.97], [2.09, 3.71, 42.28], [5.04, 6.82, 42.01], [5.05, 3.71, 42.28], [2.09, 6.82, 42.0], [3.56, 1.7, 41.48], [0.01, 3.52, 40.9], [0.01, 7.1, 40.76], [3.57, 7.04, 40.68], [3.57, 3.43, 40.93], [3.57, 5.29, 39.99], [0.0, 5.29, 39.58], [5.03, 3.21, 39.57], [2.11, 0.24, 39.57], [2.07, 3.19, 39.6], [5.05, 0.26, 39.6], [0.01, 1.72, 39.18], [1.78, 5.29, 38.35], [5.35, 5.29, 38.35], [5.35, 1.72, 38.35], [1.79, 1.72, 38.35], [3.57, 1.72, 37.52], [3.57, 5.29, 37.12], [5.67, 0.23, 37.14], [1.47, 3.21, 37.13], [1.48, 0.26, 37.11], [5.64, 3.19, 37.1], [0.0, 5.29, 36.71], [3.57, 7.07, 35.89], [3.57, 3.51, 35.88], [0.01, 3.51, 35.89], [0.0, 7.07, 35.88], [0.0, 1.72, 35.06], [3.57, 1.73, 34.65], [1.47, 6.77, 34.64], [5.67, 3.8, 34.64], [5.64, 6.75, 34.67], [1.49, 3.83, 34.67], [3.57, 5.29, 34.25], [5.35, 1.72, 33.42], [1.78, 1.72, 33.42], [1.79, 5.29, 33.42], [5.35, 5.29, 33.42], [0.01, 5.29, 32.59], [0.0, 1.73, 32.19], [2.11, 3.8, 32.2], [5.03, 6.77, 32.2], [5.05, 3.83, 32.17], [2.08, 6.75, 32.17], [3.57, 1.72, 31.78], [0.0, 3.57, 31.07], [0.08, 7.1, 30.87], [3.6, 7.01, 30.84], [3.57, 3.47, 31.08], [3.57, 5.26, 30.32], [0.01, 5.25, 29.85], [5.09, 3.25, 29.78], [2.06, 0.13, 29.53], [2.05, 3.25, 29.79], [5.05, 0.14, 29.52], [0.0, 1.65, 29.33], [1.78, 5.15, 28.52], [5.36, 5.16, 28.53], [5.33, 1.92, 28.56], [1.81, 1.92, 28.56], [3.57, 1.81, 27.85], [3.57, 5.02, 27.49], [1.34, 3.13, 27.3], [5.8, 3.13, 27.3], [0.01, 5.38, 27.19], [3.57, 3.48, 26.02], [0.0, 4.0, 25.92], [5.49, 3.65, 24.95], [1.64, 3.65, 24.95]], "largest_force_eV_per_A": 0.06}, "notes_on_the_results": {"warnings": ["Lu₂Ti₂O₇'s bare levels, and so the dipole, are those of its partly filled plane, and may be far from a real surface's. So may the line-up, where the crystals hardly bond."]}, "run_times": ["structure search with the learned potential PET-MAD and D3 (172 atoms): 580 s on 16 vCPUs (AMD EPYC).", "r²SCAN+rVV10 potentials and edges of a bulk crystal in our DFT code (6 atoms): 4 s on 16 vCPUs (AMD EPYC).", "HSE06 band edges of a bulk crystal in our DFT code (6 atoms): 7 s on 16 vCPUs (AMD EPYC).", "r²SCAN+rVV10 potentials and edges of a bulk crystal in our DFT code (22 atoms): 30 s on 16 vCPUs (AMD EPYC).", "HSE06 band edges of a bulk crystal in our DFT code (22 atoms): 35 s on 60 vCPUs (AMD EPYC).", "r²SCAN+rVV10 relaxation of a slab in our DFT code, 4 runs (88 to 172 atoms): 167 to 1,518 s each on 16 vCPUs (AMD EPYC).", "r²SCAN+rVV10 single point of a slab in our DFT code, 4 runs (88 to 172 atoms): 130 to 3,409 s each on 16 vCPUs (AMD EPYC).", "r²SCAN+rVV10 relaxation of a slab in our DFT code (84 atoms): 48 s on 16 vCPUs (AMD EPYC).", "r²SCAN+rVV10 single point of a slab in our DFT code (84 atoms): 137 s on 16 vCPUs (Intel Xeon)."]}